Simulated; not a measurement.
{"property": "nucleation of a metal on a surface: a small cluster, flat against heaped", "metal": "Re", "atoms": 6, "substrate": "bare MgO(100)", "series": ["Re clusters on bare MgO(100), by the number of atoms", "Clusters of 6 atoms on bare MgO(100), by the metal", "Clusters of 6 Re atoms, by the substrate"], "slab": "The slab was cut from the bulk crystal, with 3 planes, of which the lowest is held. Its back is bare and relaxed. Its cell has 96 atoms.", "method": "Plane-wave PAW DFT, with a dipole correction, a 2×2 k-mesh shifted off Γ and 0.03 eV of Gaussian smearing, from which the energies are extrapolated to none. r²SCAN+rVV10 (cutoff 570 eV) chose the structures. PBEsol (510 eV) and rev-vdW-DF2 (510 eV) relaxed those again wherever they give a value, with no wider search. All are on r²SCAN+rVV10's lattice. HSE06+D3(BJ) (510 eV) gives single points on r²SCAN+rVV10's structures. In the DFT code each final energy had a search for lower electronic states with collinear spins, which doesn't try every magnetic order. There is no spin–orbit, zero-point or thermal term, and no vibrations were calculated. The free atom is in each method's lowest state, which needn't be the real atom's.", "search": "The learned potentials PET-MAD-S v1.6.0 and PET-OMat-S v1.0.0 (with D3) and a third one relaxed 530 random, grown and altered starts, and any that split or came within 4.3 Å of its periodic image was dropped. r²SCAN+rVV10 at 450 eV on a 1×1 k-mesh shifted off Γ began to relax 23 of their low structures, and went on with 8, of which 3 had the full settings. A potential also chose some of the relaxations' steps, but every structure here ends on DFT's own forces (at most 0.06 eV/Å, or 0.08 in the other relaxed methods).", "definitions": "A cluster is heaped if an atom sits on top of others, or stands over 1.2 Å above one and clearly further from the slab, so an upright one counts. Any other is called flat, and can be tilted, puckered or even three-dimensional. Either may be a saddle. One under which a bond of the slab has parted counts apart, as reacted. Reactions, alloying and defects weren't searched for. But for their difference, the energies are of the lower of flat and heaped, and a positive binding is a gain.", "known_errors": "This method missed our own marks against measurements. In r²SCAN+rVV10, dimers' binding on metals had a median error of 47% (0.09 eV; always guessing the measured median gives 34%), too strong in 6 of 14, with the right sign in 10 of 11 changes over 0.1 eV. Lone atoms' binding, nearly all on metals, had a median error of 26% (0.53 eV; always guessing the measured median gives 15%), too strong in 21 of 26, with the right sign in 48 of 62 changes over 0.1 eV. Whether the flat cluster of six is the lower gave the observed wetting in 50 of 59 pairs, and wrongly said 'wets' in 9 and 'does not wet' in 0, while guessing that metals alone are wetted gets 50. No nitride, silica or passivated face was among these. A search of twice the effort from another seed, on 25 random pairs of this sort, ended over 0.1 eV lower for 8 of 129 structures and as much higher for 1 (by at most 1.2 eV, or 11% of that one's binding against free atoms). It found 6 forms that the first hadn't, and missed 3. With a denser mesh (and a metal one layer thicker) or a wider sheet, the binding per atom of 12 clusters of four against free atoms moved by at most 0.09 eV (2%). Heaped less flat moved by at most 0.11 eV (10% of its mean size), but for one case whose new search missed the lowest heap, by 2.0 eV.", "doubts": ["Some of these results are doubtful; see the notes after them."], "energies_eV": {"heaped less flat, for the whole cluster (positive if flat is lower)": {"r²SCAN+rVV10": -2.92, "PBEsol": -3.4, "rev-vdW-DF2": -3.35, "HSE06+D3(BJ)": -2.26}, "binding per atom, against lone adatoms": {"r²SCAN+rVV10": 3.64, "PBEsol": 4.39, "rev-vdW-DF2": 4.1, "HSE06+D3(BJ)": 3.27}, "binding of the last atom, against a lone adatom": {"r²SCAN+rVV10": 5.7, "PBEsol": 6.94, "rev-vdW-DF2": 6.59}, "energy per atom over the bulk metal": {"r²SCAN+rVV10": 3.18, "PBEsol": 3.16, "rev-vdW-DF2": 3.03}, "binding per atom, against free atoms": {"r²SCAN+rVV10": 4.78, "PBEsol": 5.63, "rev-vdW-DF2": 5.05, "HSE06+D3(BJ)": 4.32}, "binding against two clusters, of 4 and 2 atoms": {"r²SCAN+rVV10": 6.69, "PBEsol": 7.64, "rev-vdW-DF2": 7.3, "HSE06+D3(BJ)": 6.39}, "binding against two clusters, of 3 and 3 atoms": {"r²SCAN+rVV10": 8.09, "PBEsol": 9.05, "rev-vdW-DF2": 8.43}}, "agreement_on_the_sign": {"heaped less flat, for the whole cluster (positive if flat is lower)": "all 4 methods agree", "binding per atom, against lone adatoms": "all 4 methods agree"}, "structures_in_r²SCAN+rVV10": {"surface_cell_ang": [[11.87, 0.0], [0.0, 11.87]], "flat": {"shape": "planar", "raised_atoms": 0, "distances_between_neighbours_ang": [2.31, 2.31, 2.33, 2.4, 2.4, 2.41, 2.41, 3.23, 3.23], "each_atom's_nearest_in_the_slab_ang": ["O 2.22", "O 2.21", "O 2.07", "O 2.21", "O 2.22", "O 2.05"], "heights_over_the_clean_slab's_highest_atom_but_H_ang": [2.16, 2.17, 1.91, 2.17, 2.16, 1.88], "largest_move_of_a_slab_atom_but_H_ang": 0.16, "bader_charge_e": -0.75, "atoms'_Hirshfeld_moments_muB": [-1.6, 1.2, 0.0, -1.2, 1.5, 0.0], "moment_of_the_cell_muB": 0.0, "highest_filled_and_lowest_empty_level_on_the_mesh_from_the_vacuum_eV": [-4.74, -3.73], "binding_within_the_cluster_lifted_off_and_frozen_eV": 19.13, "binding_of_that_frozen_cluster_to_the_slab_eV": 6.65, "distance_to_its_periodic_image_ang": 7.1, "atoms_from_its_middle_ang": ["Re -2.38 1.11 0.09", "Re -2.39 -1.20 0.10", "Re 0.00 -1.07 -0.17", "Re 2.39 -1.20 0.09", "Re 2.38 1.11 0.08", "Re 0.00 1.26 -0.20"], "nearest_slab_atoms_ang": ["O 0.00 1.53 -2.23", "O 0.00 -1.46 -2.20", "O 3.00 -1.53 -2.00", "O -3.00 -1.53 -2.00", "O 3.00 1.50 -2.01", "O -3.00 1.50 -2.01", "Mg 1.51 0.02 -2.25", "Mg -1.51 0.02 -2.25", "Mg 1.48 -3.06 -2.02", "Mg -1.48 -3.06 -2.02", "Mg 1.48 3.09 -2.01", "Mg -1.49 3.09 -2.01", "Mg 4.51 0.00 -1.99", "Mg -4.51 0.00 -1.99"]}, "heaped": {"shape": "three-dimensional", "raised_atoms": 4, "distances_between_neighbours_ang": [2.39, 2.39, 2.4, 2.4, 2.42, 2.42, 2.43, 2.43, 2.43, 2.43, 2.48, 2.49], "each_atom's_nearest_in_the_slab_ang": ["Mg 3.28", "O 4.47", "Mg 3.28", "O 2.02", "O 2.02", "O 4.47"], "heights_over_the_clean_slab's_highest_atom_but_H_ang": [3.36, 4.57, 3.35, 2.09, 2.09, 4.58], "largest_move_of_a_slab_atom_but_H_ang": 0.25, "bader_charge_e": -0.33, "atoms'_Hirshfeld_moments_muB": [0.6, 0.8, 0.6, -0.1, -0.1, 0.0], "moment_of_the_cell_muB": 2.0, "highest_filled_and_lowest_empty_level_on_the_mesh_from_the_vacuum_eV": [-4.0, -3.52], "binding_within_the_cluster_lifted_off_and_frozen_eV": 23.73, "binding_of_that_frozen_cluster_to_the_slab_eV": 4.97, "distance_to_its_periodic_image_ang": 8.5, "atoms_from_its_middle_ang": ["Re 0.01 -1.70 0.02", "Re -1.21 0.00 1.23", "Re 0.01 1.70 0.01", "Re 1.21 0.00 -1.25", "Re -1.19 0.00 -1.25", "Re 1.18 0.00 1.24"], "nearest_slab_atoms_ang": ["O 1.71 0.00 -3.20", "O -1.66 0.00 -3.22", "Mg 0.02 1.70 -3.27", "Mg 0.02 -1.71 -3.27", "Mg -3.03 1.55 -3.37", "Mg -3.03 -1.56 -3.37", "Mg 3.08 1.55 -3.37", "Mg 3.08 -1.56 -3.37"]}}, "states_in_HSE06+D3(BJ)": {"flat": {"moment_of_the_cell_muB": 0.0, "highest_filled_and_lowest_empty_level_on_the_mesh_from_the_vacuum_eV": [-4.78, -3.48]}, "heaped": {"moment_of_the_cell_muB": 0.0, "highest_filled_and_lowest_empty_level_on_the_mesh_from_the_vacuum_eV": [-3.97, -2.98]}, "clean slab": {"band_edges_from_the_vacuum_on_a_2x2_mesh_through_Gamma_eV": [-6.11, -1.22]}, "D3's_part_of_heaped_less_flat_which_can_jump_with_coordination_eV": 1.27}, "lone_adatom": {"binding_against_the_free_atom_eV": {"r²SCAN+rVV10": 1.14, "PBEsol": 1.24, "rev-vdW-DF2": 0.95, "HSE06+D3(BJ)": 1.05}, "in_r²SCAN+rVV10": {"each_atom's_nearest_in_the_slab_ang": ["O 1.89"], "heights_over_the_clean_slab's_highest_atom_but_H_ang": [1.95], "largest_move_of_a_slab_atom_but_H_ang": 0.13, "bader_charge_e": -0.27, "atoms'_Hirshfeld_moments_muB": [2.8], "moment_of_the_cell_muB": 3.0, "highest_filled_and_lowest_empty_level_on_the_mesh_from_the_vacuum_eV": [-3.55, -2.33]}}, "free_atom's_unpaired_electrons": {"r²SCAN+rVV10": 5.0, "PBEsol": 5.0, "rev-vdW-DF2": 5.0, "HSE06+D3(BJ)": 5.0}, "bulk_metal_cohesive_energy_eV": {"r²SCAN+rVV10": 7.96, "PBEsol": 8.79, "rev-vdW-DF2": 8.08}, "clean_slab_in_r²SCAN+rVV10": {"band_edges_from_the_vacuum_on_a_2x2_mesh_through_Gamma_eV": [-5.46, -1.36]}, "other_runs": "Those of the lone adatom, the clean slab and the other references are in this pair's record of two atoms, and each smaller cluster's in its own.", "notes_on_the_results": {"doubts": ["The program questioned the state or energy of the flat cluster in HSE06+D3(BJ) (dispersion_reference_change)."]}, "run_times": ["relaxations with a learned potential, and not DFT, 5 runs (102 atoms): 1 to 32 s each on one shared H100.", "search for a cluster's structures on the learned potential PET-MAD-S v1.6.0 (102 atoms): 590 s on 8 vCPUs (Intel Xeon).", "search for a cluster's structures on the learned potential PET-OMat-S v1.0.0 (102 atoms): 309 s on 8 vCPUs (Intel Xeon).", "r²SCAN+rVV10 points of a first look at a cluster, in the DFT code, 7 runs (102 atoms): 19 to 31 s each on one H100.", "r²SCAN+rVV10 points of a first look at a cluster (first steps chosen on PET-OMat-S v1.0.0, corrected to them), in the DFT code, 7 runs (102 atoms): 26 to 31 s each on one H100.", "r²SCAN+rVV10 points of a first look at a cluster (first steps chosen on PET-MAD-S v1.6.0, corrected to them), in the DFT code, 9 runs (102 atoms): 25 to 31 s each on one H100.", "r²SCAN+rVV10 points that relax a cluster (first steps chosen on PET-MAD-S v1.6.0, corrected to them), in the DFT code, 6 runs (102 atoms): 23 to 49 s each on one H100.", "r²SCAN+rVV10 points that relax a cluster (first steps chosen on PET-OMat-S v1.0.0, corrected to them), in the DFT code, 2 runs (102 atoms): 19 to 41 s each on one H100.", "r²SCAN+rVV10 points that relax a cluster, with the search for lower states (first steps chosen on PET-MAD-S v1.6.0, corrected to them), in the DFT code, 3 runs (102 atoms): 47 to 164 s each on one H100.", "PBEsol points that relax a cluster, with the search for lower states (first steps chosen on PET-MAD-S v1.6.0, corrected to them), in the DFT code, 2 runs (102 atoms): 51 to 53 s each on one H100.", "rev-vdW-DF2 points that relax a cluster, with the search for lower states (first steps chosen on PET-MAD-S v1.6.0, corrected to them), in the DFT code, 2 runs (102 atoms): 59 to 64 s each on one H100.", "HSE06+D3(BJ) single point of a cluster on its slab, with the search for lower states, in the DFT code, 2 runs (102 atoms): 93 to 125 s each on one H100.", "r²SCAN+rVV10 single points of a cluster lifted off its slab, with the search for lower states, in the DFT code, 2 runs (6 atoms): 21 to 29 s each on one H100."]}